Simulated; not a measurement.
{"series": "Paramagnetic pairs with Al on a site of Ti in rutile TiO₂, at the charge -1", "what_changes": "its partner (a small v is a vacancy)", "about": "These values are gathered from the members' own records, and the series may have further members that aren't given here. A pair of members is compared in the methods that have both. The methods disagree on it if two put it in opposite orders, each by more than any stated margin, and it's otherwise too close to tell if one is within that margin. Signs are counted likewise. A percentage is null where the mean size is within the margin. Agreement between methods doesn't show that they're right.", "quantities": [{"quantity": "the principal hyperfine coupling of ¹⁷O, for the shell and along the axis where it's largest in HSE06, in MHz", "methods_and_checks": ["These are calculated by DFT in VASP, in HSE06, a dielectric-dependent PBE0, r²SCAN and PBEsol, all at HSE06's static structure, with no spin–orbit coupling. Even in the hybrids, a small isotropic part can be off by tens of per cent or more for that reason, as each record's tests on radicals show. Each cell has one k-point. For the same spin density a coupling goes as 1/S. Against measured couplings, HSE06's median error in size was 7% for nuclei other than transition-metal guests' own, which passed our check, and 39% for those, which missed it: d³ and d⁵ ions were too small, and the d⁷ and d⁸ ions of Co, Ni and Cu too large."], "members": [{"member": "F_O, S = 1/2", "note": "the PAW file's error in its metal's a is large", "HSE06": 9.27, "DD-PBE0": 8.39, "r²SCAN": 5.79, "PBEsol": 5.54}, {"member": "Ga_Ti, S = 1/2", "note": "never the lowest charge", "HSE06": -318.0, "DD-PBE0": -289.0, "r²SCAN": -337.0, "PBEsol": -185.0}, {"member": "H_i, S = 1/2", "note": "the PAW file's error in its metal's a is large", "HSE06": 9.25, "DD-PBE0": 8.31, "r²SCAN": 5.83, "PBEsol": 5.58}], "agreement": {"margin": 1.0, "all methods": {"on_each_member's_sign": {"agree": 3, "disagree": 0}, "on_each_pair's_order": {"agree": 2, "disagree": 0, "too_close_to_tell": 1}}, "DD-PBE0 against HSE06": {"on_each_member's_sign": {"agree": 3, "disagree": 0}, "on_each_pair's_order": {"agree": 2, "disagree": 0, "too_close_to_tell": 1}, "mean_difference": 9.06, "mean_absolute_difference_as_percent_of_the_mean_size": 9.2, "mean_absolute_difference_in_changes_between_members_as_percent_of_their_mean_size": 9.1}, "r²SCAN against HSE06": {"on_each_member's_sign": {"agree": 3, "disagree": 0}, "on_each_pair's_order": {"agree": 2, "disagree": 0, "too_close_to_tell": 1}, "mean_difference": -8.63, "mean_absolute_difference_as_percent_of_the_mean_size": 7.7, "mean_absolute_difference_in_changes_between_members_as_percent_of_their_mean_size": 4.8}, "PBEsol against HSE06": {"on_each_member's_sign": {"agree": 3, "disagree": 0}, "on_each_pair's_order": {"agree": 2, "disagree": 0, "too_close_to_tell": 1}, "mean_difference": 41.9, "mean_absolute_difference_as_percent_of_the_mean_size": 41.7, "mean_absolute_difference_in_changes_between_members_as_percent_of_their_mean_size": 41.8}}}, {"quantity": "the principal hyperfine coupling of ⁴⁷Ti, for the shell and along the axis where it's largest in HSE06, in MHz", "methods_and_checks": ["These are calculated by DFT in VASP, in HSE06, a dielectric-dependent PBE0, r²SCAN and PBEsol, all at HSE06's static structure, with no spin–orbit coupling. Even in the hybrids, a small isotropic part can be off by tens of per cent or more for that reason, as each record's tests on radicals show. Each cell has one k-point. For the same spin density a coupling goes as 1/S. Against measured couplings, HSE06's median error in size was 7% for nuclei other than transition-metal guests' own, which passed our check, and 39% for those, which missed it: d³ and d⁵ ions were too small, and the d⁷ and d⁸ ions of Co, Ni and Cu too large."], "members": [{"member": "F_O, S = 1/2", "note": "the PAW file's error in its metal's a is large", "HSE06": 57.4, "DD-PBE0": 43.4, "r²SCAN": 25.5, "PBEsol": 23.9}, {"member": "Ga_Ti, S = 1/2", "note": "never the lowest charge", "HSE06": 2.7, "DD-PBE0": 2.42, "r²SCAN": 3.62, "PBEsol": 1.97}, {"member": "H_i, S = 1/2", "note": "the PAW file's error in its metal's a is large", "HSE06": 56.5, "DD-PBE0": 43.1, "r²SCAN": 25.1, "PBEsol": 24.2}], "agreement": {"margin": 1.0, "all methods": {"on_each_member's_sign": {"agree": 3, "disagree": 0}, "on_each_pair's_order": {"agree": 2, "disagree": 0, "too_close_to_tell": 1}}, "DD-PBE0 against HSE06": {"on_each_member's_sign": {"agree": 3, "disagree": 0}, "on_each_pair's_order": {"agree": 2, "disagree": 0, "too_close_to_tell": 1}, "mean_difference": -9.23, "mean_absolute_difference_as_percent_of_the_mean_size": 23.7, "mean_absolute_difference_in_changes_between_members_as_percent_of_their_mean_size": 25.1}, "r²SCAN against HSE06": {"on_each_member's_sign": {"agree": 3, "disagree": 0}, "on_each_pair's_order": {"agree": 2, "disagree": 0, "too_close_to_tell": 1}, "mean_difference": -20.8, "mean_absolute_difference_as_percent_of_the_mean_size": 55.1, "mean_absolute_difference_in_changes_between_members_as_percent_of_their_mean_size": 60.0}, "PBEsol against HSE06": {"on_each_member's_sign": {"agree": 3, "disagree": 0}, "on_each_pair's_order": {"agree": 2, "disagree": 0, "too_close_to_tell": 1}, "mean_difference": -22.2, "mean_absolute_difference_as_percent_of_the_mean_size": 57.1, "mean_absolute_difference_in_changes_between_members_as_percent_of_their_mean_size": 59.9}}}]}